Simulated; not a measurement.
{"material": "I4/mcm Ir₃Si(001) on Fm-3m BaSe(100)", "family": "metals on semiconductors and insulators", "design": {"substrate": "BaSe", "film": "Ir3Si", "fit": 1}, "method": "One abrupt interface between two stoichiometric slabs in vacuum, at 0 K, with the film strained to the substrate. Indices are on the axes of each space group's standard setting. Each crystal was relaxed beforehand in r²SCAN+rVV10 in VASP. The learned potential PET-MAD ranked its faces and endings, and with D3 chose the arrangement, and but for magnetic metals and some other magnets set the film's thinning and inner displacements and each slab's far face, which DFT holds as they are. r²SCAN+rVV10 in our DFT code (PAW, 480 eV, dipole correction) relaxed up to 6 Å on each side of the interface, and the same atoms of each slab alone, for up to three pairs of endings. The values are those of the pair with the highest work of separation less the cost of its two cuts, which is the potential's less what the bare slabs gain in DFT. Band edges are those of the unstrained bulk crystals in HSE06, plus any spin–orbit shift from r²SCAN in VASP, lined up by the atoms' potentials in each slab's middle, and followed to the interface along any field there.", "check_against_measurements": {"summary": "The barriers were compared with published measurements on 249 pairs, whatever face was measured and with a pair's two barriers related by its measured gap, and were 0.45 eV off for electrons and 0.53 for holes (root mean square), with the largest misses on wide gaps. Their differences between two substrates under one metal beat predicting none, though for electrons only narrowly without the gaps of over 5 eV, but those between two metals on one substrate didn't: they were 0.44 eV off against 0.38, though 70% of those measured at 0.2 eV or more had the right sign. The works were compared with those of 62 pairs, mostly from liquid drops on ceramics or glass and then raised by 28% (the median by which the solid metals' calculated surface energies exceed their liquids' measured surface tensions), and were 0.76 J/m² too high on average, most of all on nitrides, SiC and diamond, and their differences were worse than predicting none (1.04 against 0.54 J/m²). The dipole is unchecked. Where two metals' barriers were calculated to differ by 0.65 eV or more, the measured difference was typically a third of that, so a ranking of metals is the calculation's, and may not hold in real contacts. The 25 electron barriers that were calculated at 0.6 eV or less, with 1.5 eV or more for holes, were 0.5 eV too low on average. About a fifth of the library was added after this comparison: most of its magnets, ordered alloys and semimetals, every crystal of over 24 atoms, and those with Pr, Nd or a noble gas. Eleven electron barriers with those metals, seven of them Cr's, were then 0.77 eV off, or 0.43 without Cr on BN, which was 2.2 eV too low. Three more were stopped unfinished.", "properties": {"electron barrier": {"bar": "missed, with an error in a change of substrate of 0.63 eV, against a bar of 0.40 and 1.31 for predicting no change", "least_change_taken_as_resolved": "0.65 eV"}, "hole barrier": {"bar": "missed, with an error in a change of substrate of 0.80 eV, against a bar of 0.40 and 1.71 for predicting no change", "least_change_taken_as_resolved": "0.8 eV"}}, "failed": {"a barrier's change between two metals on one substrate": "an error of 0.44 eV, against a bar of 0.40 and 0.38 for predicting no change", "work of separation": "an error in a change of 1.04 J/m², against a bar of 0.45 and 0.54 for predicting no change"}}, "known_limit": "Against measurements of liquid metals on crystals with a gap, this method's works of separation did worse than predicting no change. They are those of ideal, clean faces, and can be many times the measured ones, above all on diamond, SiC and nitrides. Our DFT code often warns that a k-mesh, which is shifted off Γ, lacks the crystal's symmetry. For 107 bulk crystals with that warning, the HSE06 gaps were within 0.1 eV of VASP's. Its effect on the slabs is untested.", "warnings": ["Nothing tests how far the two crystals would react in time, or whether this interface could be grown. Other faces, endings or oxygen contents can give very different values."], "substrate": {"formula": "BaSe", "space_group": "Fm-3m", "lattice_lengths_A": [6.609, 6.609, 6.609], "face": "(100)", "cells_in_the_ending": 1, "outer_planes_before_relaxing": "BaSe, BaSe at 3.3 Å", "on_the_relaxed_bare_face": "each element's outermost atom lies at a depth of 0.0 Å for Se and 0.0 Å for Ba", "hse06_gap_eV": 2.67, "r2scan_rvv10_gap_without_spin_orbit_coupling_eV": 2.31, "spin_orbit_coupling_included": true, "bare_ionisation_energy_eV": 4.77, "bare_electron_affinity_eV": 2.1}, "film": {"formula": "Ir3Si", "space_group": "I4/mcm", "lattice_lengths_A": [5.228, 5.228, 7.962], "face": "(001)", "cells_in_the_ending": 1, "outer_planes_before_relaxing": "Ir₄, Ir₂Si₂ at 2.0 Å", "on_the_relaxed_bare_face": "each element's outermost atom lies at a depth of 0.0 Å for Ir and 1.9 Å for Si", "note": "The lattice lengths are the unstrained crystal's, and the bare levels the strained film's.", "bare_work_function_eV": 5.34}, "fit": "4 cells of Ir₃Si(001) on 5 of BaSe(100), with [010] along [01-3], in 109.2 Å² and 156 atoms; the film is strained by −0.1% and −0.1% in the plane and +0.1% along its normal", "values": {"electron_barrier_eV": 0.77, "hole_barrier_eV": 1.9, "work_of_separation_J_per_m2": 1.59, "shortest_distance_across_A": 2.6, "interface_dipole_eV": 2.47}, "standard_errors": {}, "definitions": {"electron_barrier_eV": "The substrate's conduction edge less the Fermi level.", "hole_barrier_eV": "The Fermi level less the substrate's valence edge.", "work_of_separation_J_per_m2": "The energy to part the interface into two relaxed slabs, with the film still strained.", "shortest_distance_across_A": "The shortest distance between an atom of the substrate and one of the film.", "interface_dipole_eV": "How far joining raises the film's levels against the substrate's, from where a common vacuum level puts them."}, "search": ["the learned potential PET-MAD, with D3's dispersion, relaxed 32 placings of 2 pairs of endings, and has a work of separation of 1.45 J/m² for this one", "BaSe ends, before relaxing and in one cell of its face, in BaSe, BaSe at 3.3 Å", "Ir₃Si ends, before relaxing and in one cell of its face, in Ir₄, Ir₂Si₂ at 2.0 Å"], "other_endings": ["in the same DFT with Ir₃Si ending in Ir₂Si₂, Ir₄ at 2.0 Å, which ranks 0.41 J/m² behind: electron barrier 1.01 eV, hole barrier 1.66 eV, dipole +1.81 eV and work of separation 1.14 J/m², with a bare work function of 4.92 eV for Ir₃Si and Ir–Se nearest across (its joined cell's furthest atom, of Si, moved 1.70 Å; less sure, for a rearranged joined cell)"], "bonding": "shortest distance across 2.60 Å (Ir–Se, the film's atom first); contacts within 1.17 times their covalent radii and 0.7 Å of both atoms' shortest: Ir–Se 7.3 per nm² at 2.60–2.62 Å, Ir–Ba 7.3 per nm² at 2.93–3.39 Å", "structure": {"cell_A": [[4.673, 9.347, 0.0], [-9.347, 4.673, 0.0], [0.0, 0.0, 43.2]], "symbols": "Ba Se Ba Se Ba Se Ba Se Ba Se Ba Se Ba Se Ba Se Ba Se Ba Se Ba Se Ba Se Ba Se Ba Se Ba Se Ba Se Ba Se Ba Se Ba Se Ba Se Ba Se Ba Se Ba Se Ba Se Ba Se Ba Se Ba Se Ba Se Ba Se Ba Se Ir Ir Si Si Ir Ir Ir Ir Ir Ir Si Si Ir Ir Ir Ir Ir Ir Si Si Ir Ir Ir Ir Ir Ir Si Si Ir Ir Ir Ir Ir Ir Si Si Ir Ir Ir Ir Ir Ir Si Si Ir Ir Ir Ir Ir Ir Si Si Ir Ir Ir Ir Ir Ir Si Si Ir Ir Ir Ir Ir Ir Si Si Ir Ir Ir Ir Ir Ir Si Si Ir Ir Ir Ir Ir Ir Si Si Ir Ir Ir Ir Ir Ir Si Si Ir Ir Ir Ir", "substrate_atoms": 60, "positions_from_the_learned_potential_A": [[-2.33, 7.01, 7.06], [-4.67, 4.68, 7.04], [-4.67, 4.68, 10.29], [-2.34, 7.02, 10.3], [-2.34, 7.01, 13.61], [-4.67, 4.67, 13.61], [-4.67, 4.67, 16.92], [-2.34, 7.01, 16.92], [-2.34, 7.01, 20.11], [-4.65, 4.71, 20.2], [-4.74, 4.64, 23.48], [-2.34, 7.02, 24.44], [-2.33, 11.69, 7.06], [-4.67, 9.35, 7.04], [-4.67, 9.35, 10.29], [-2.34, 11.69, 10.3], [-2.34, 11.68, 13.61], [-4.67, 9.35, 13.61], [-4.67, 9.35, 16.92], [-2.34, 11.68, 16.92], [-2.33, 11.7, 20.24], [-4.64, 9.33, 20.19], [-4.7, 9.4, 23.47], [-2.29, 11.67, 23.51], [-7.01, 7.01, 7.06], [0.0, 0.01, 7.04], [-9.34, 4.68, 10.29], [-7.01, 7.02, 10.3], [-7.01, 7.01, 13.61], [0.0, 0.0, 13.61], [0.0, 0.0, 16.92], [-7.01, 7.01, 16.92], [-7.02, 7.01, 20.24], [-0.0, 0.0, 20.22], [4.67, 9.34, 23.56], [-7.0, 7.05, 23.51], [2.34, 7.01, 7.06], [0.0, 4.68, 7.04], [0.0, 4.68, 10.29], [2.34, 7.02, 10.3], [2.34, 7.01, 13.61], [-0.0, 4.67, 13.61], [-0.0, 4.67, 16.92], [2.34, 7.01, 16.92], [2.35, 7.0, 20.24], [-0.04, 4.7, 20.2], [0.03, 4.61, 23.48], [2.33, 6.96, 23.51], [-2.33, 2.34, 7.06], [0.0, 9.35, 7.04], [0.0, 9.35, 10.29], [-2.34, 2.34, 10.3], [-2.34, 2.34, 13.61], [-0.0, 9.35, 13.61], [-0.0, 9.35, 16.92], [-2.34, 2.34, 16.92], [-2.34, 2.33, 20.24], [-0.02, 9.31, 20.19], [0.06, 9.37, 23.47], [-2.39, 2.35, 23.51], [-1.17, 3.53, 36.12], [-4.68, 2.36, 36.12], [-2.33, 1.19, 36.16], [-3.51, 4.69, 36.16], [-0.15, 1.92, 34.14], [-2.19, 5.13, 34.14], [0.44, 4.55, 34.14], [-2.78, 2.5, 34.15], [-4.67, 2.36, 32.17], [-1.17, 3.52, 32.17], [-3.5, 4.69, 32.17], [-2.34, 1.19, 32.17], [-1.32, 5.42, 30.18], [-1.04, 1.62, 30.18], [-3.1, 3.37, 30.21], [0.7, 3.65, 30.14], [-1.31, 3.5, 28.18], [-4.68, 2.35, 28.19], [-2.37, 1.28, 28.17], [-3.43, 4.72, 28.25], [-0.12, 1.93, 26.34], [-2.24, 5.09, 26.19], [0.4, 4.54, 26.4], [-2.8, 2.45, 26.04], [1.17, 8.2, 36.12], [-2.34, 7.03, 36.12], [0.0, 5.86, 36.16], [-1.17, 9.37, 36.16], [2.19, 6.59, 34.14], [0.15, 9.81, 34.14], [2.78, 9.22, 34.14], [-0.44, 7.18, 34.15], [-2.34, 7.03, 32.17], [1.17, 8.2, 32.17], [-1.17, 9.37, 32.17], [0.0, 5.87, 32.17], [1.04, 10.07, 30.14], [1.33, 6.27, 30.21], [-0.72, 8.04, 30.17], [3.08, 8.32, 30.18], [1.19, 8.05, 28.18], [-2.34, 7.02, 28.17], [-0.02, 5.94, 28.25], [-1.23, 9.36, 28.25], [2.24, 6.56, 26.05], [0.15, 9.76, 26.39], [2.77, 9.24, 26.34], [-0.4, 7.13, 26.19], [-5.84, 5.86, 36.12], [-0.0, 0.02, 36.12], [-7.01, 3.53, 36.16], [1.17, 2.36, 36.16], [-4.82, 4.26, 34.14], [-6.86, 7.47, 34.14], [-4.24, 6.88, 34.14], [-7.45, 4.84, 34.15], [0.0, 0.02, 32.17], [-5.84, 5.86, 32.17], [1.17, 2.36, 32.17], [-7.01, 3.53, 32.17], [-6.0, 7.79, 30.22], [-5.72, 3.99, 30.14], [-7.75, 5.73, 30.18], [-3.95, 6.02, 30.18], [-5.86, 6.01, 28.18], [0.0, 0.02, 28.26], [-2.31, 12.78, 28.17], [-8.09, 7.05, 28.17], [-4.83, 4.3, 26.4], [-6.91, 7.5, 26.04], [-4.27, 6.93, 26.2], [-7.44, 4.82, 26.34], [-3.5, 10.54, 36.12], [2.33, 4.69, 36.12], [-4.67, 8.2, 36.16], [3.5, 7.03, 36.16], [-2.48, 8.93, 34.14], [-4.53, 12.14, 34.14], [-1.9, 11.56, 34.14], [-5.11, 9.51, 34.15], [2.34, 4.69, 32.17], [-3.51, 10.54, 32.17], [3.51, 7.03, 32.17], [-4.67, 8.2, 32.17], [-3.63, 12.45, 30.18], [-3.35, 8.64, 30.17], [-5.37, 10.41, 30.14], [-1.58, 10.69, 30.22], [-3.36, 10.56, 28.18], [-7.0, 9.36, 28.19], [-4.66, 8.13, 28.25], [3.41, 6.99, 28.17], [-2.43, 8.96, 26.21], [-4.55, 12.13, 26.34], [-1.87, 11.6, 26.05], [-5.07, 9.52, 26.39]], "relaxed_positions_A": [[-2.33, 7.01, 7.06], [-4.67, 4.68, 7.04], [-4.67, 4.68, 10.29], [-2.34, 7.02, 10.3], [-2.34, 7.01, 13.61], [-4.67, 4.67, 13.61], [-4.67, 4.67, 16.92], [-2.34, 7.01, 16.92], [-2.34, 7.01, 20.11], [-4.65, 4.71, 20.19], [-4.73, 4.67, 23.49], [-2.34, 7.02, 24.46], [-2.33, 11.69, 7.06], [-4.67, 9.35, 7.04], [-4.67, 9.35, 10.29], [-2.34, 11.69, 10.3], [-2.34, 11.68, 13.61], [-4.67, 9.35, 13.61], [-4.67, 9.35, 16.92], [-2.34, 11.68, 16.92], [-2.33, 11.7, 20.25], [-4.64, 9.32, 20.19], [-4.68, 9.41, 23.48], [-2.28, 11.67, 23.51], [-7.01, 7.01, 7.06], [0.0, 0.01, 7.04], [-9.34, 4.68, 10.29], [-7.01, 7.02, 10.3], [-7.01, 7.01, 13.61], [0.0, 0.0, 13.61], [0.0, 0.0, 16.92], [-7.01, 7.01, 16.92], [-7.02, 7.02, 20.25], [-0.0, 0.0, 20.21], [4.67, 9.35, 23.55], [-6.99, 7.07, 23.52], [2.34, 7.01, 7.06], [0.0, 4.68, 7.04], [0.0, 4.68, 10.29], [2.34, 7.02, 10.3], [2.34, 7.01, 13.61], [0.0, 4.67, 13.61], [0.0, 4.67, 16.92], [2.34, 7.01, 16.92], [2.35, 7.0, 20.25], [-0.03, 4.7, 20.19], [0.01, 4.62, 23.48], [2.32, 6.95, 23.51], [-2.33, 2.34, 7.06], [0.0, 9.35, 7.04], [0.0, 9.35, 10.29], [-2.34, 2.34, 10.3], [-2.34, 2.34, 13.61], [0.0, 9.35, 13.61], [0.0, 9.35, 16.92], [-2.34, 2.34, 16.92], [-2.35, 2.33, 20.25], [-0.02, 9.32, 20.19], [0.06, 9.36, 23.48], [-2.4, 2.36, 23.51], [-1.17, 3.52, 36.12], [-4.68, 2.35, 36.12], [-2.33, 1.18, 36.16], [-3.51, 4.69, 36.16], [-0.15, 1.92, 34.14], [-2.19, 5.13, 34.14], [0.44, 4.54, 34.14], [-2.78, 2.5, 34.15], [-4.67, 2.35, 32.17], [-1.17, 3.52, 32.17], [-3.51, 4.69, 32.17], [-2.34, 1.19, 32.17], [-1.31, 5.42, 30.17], [-1.05, 1.62, 30.19], [-3.1, 3.37, 30.2], [0.71, 3.64, 30.14], [-1.28, 3.51, 28.19], [-4.68, 2.35, 28.19], [-2.33, 1.27, 28.18], [-3.44, 4.7, 28.23], [-0.12, 1.93, 26.34], [-2.23, 5.1, 26.22], [0.4, 4.54, 26.39], [-2.79, 2.45, 26.1], [1.17, 8.2, 36.12], [-2.34, 7.02, 36.12], [0.0, 5.86, 36.16], [-1.17, 9.36, 36.16], [2.19, 6.59, 34.14], [0.15, 9.8, 34.14], [2.77, 9.22, 34.14], [-0.44, 7.17, 34.15], [-2.34, 7.03, 32.17], [1.17, 8.19, 32.17], [-1.17, 9.36, 32.17], [-0.0, 5.86, 32.17], [1.05, 10.08, 30.14], [1.32, 6.27, 30.2], [-0.73, 8.05, 30.17], [3.07, 8.32, 30.19], [1.18, 8.09, 28.19], [-2.34, 7.03, 28.17], [-0.0, 5.92, 28.23], [-1.23, 9.37, 28.23], [2.24, 6.58, 26.1], [0.15, 9.76, 26.39], [2.76, 9.25, 26.34], [-0.41, 7.13, 26.22], [-5.84, 5.86, 36.12], [-0.0, 0.01, 36.12], [-7.01, 3.52, 36.16], [1.16, 2.35, 36.16], [-4.82, 4.25, 34.14], [-6.86, 7.46, 34.14], [-4.24, 6.88, 34.14], [-7.45, 4.84, 34.15], [-0.0, 0.02, 32.17], [-5.84, 5.86, 32.17], [1.17, 2.35, 32.17], [-7.01, 3.52, 32.17], [-5.99, 7.78, 30.21], [-5.72, 3.97, 30.14], [-7.75, 5.73, 30.19], [-3.95, 6.0, 30.17], [-5.85, 5.97, 28.19], [-0.0, 0.02, 28.25], [-2.35, 12.78, 28.17], [-8.09, 7.02, 28.18], [-4.82, 4.29, 26.39], [-6.91, 7.48, 26.1], [-4.26, 6.92, 26.22], [-7.44, 4.81, 26.34], [-3.5, 10.53, 36.12], [2.33, 4.69, 36.12], [-4.67, 8.19, 36.16], [3.5, 7.03, 36.16], [-2.49, 8.93, 34.14], [-4.53, 12.14, 34.14], [-1.9, 11.55, 34.14], [-5.11, 9.51, 34.15], [2.34, 4.69, 32.17], [-3.51, 10.53, 32.17], [3.5, 7.02, 32.17], [-4.67, 8.2, 32.17], [-3.63, 12.44, 30.19], [-3.36, 8.63, 30.17], [-5.39, 10.41, 30.14], [-1.58, 10.68, 30.21], [-3.4, 10.54, 28.19], [-7.01, 9.36, 28.19], [-4.67, 8.13, 28.23], [3.41, 7.03, 28.17], [-2.44, 8.95, 26.22], [-4.55, 12.13, 26.34], [-1.88, 11.6, 26.1], [-5.07, 9.52, 26.39]], "largest_force_eV_per_A": 0.018}, "run_times": ["structure search with the learned potential PET-MAD and D3 (156 atoms): 266 s on 16 vCPUs (Intel Xeon).", "r²SCAN+rVV10 potentials and edges of a bulk crystal in our DFT code (2 atoms): 7 s on 16 vCPUs (Intel Xeon).", "HSE06 band edges of a bulk crystal in our DFT code (2 atoms): 6 s on 16 vCPUs (AMD EPYC).", "r²SCAN+rVV10 relaxation of a slab in our DFT code, 5 runs (60 to 156 atoms): 56 to 386 s each on 16 vCPUs (AMD EPYC, Intel Xeon).", "r²SCAN+rVV10 single point of a slab in our DFT code, 2 runs (156 atoms): 352 to 369 s each on 60 vCPUs (Intel Xeon).", "r²SCAN+rVV10 single point of a slab in our DFT code, 3 runs (60 to 96 atoms): 118 to 188 s each on 16 vCPUs (AMD EPYC, Intel Xeon)."]}